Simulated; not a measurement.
{"series": "Local modes of Y_Hf–H_i(0) across hosts", "what_changes": "the host", "about": "These values are gathered from the members' own records, and the series may have further members that aren't given here. A pair of members is compared in the methods that have both. The methods disagree on it if two put it in opposite orders, each by more than any stated margin, and it's otherwise too close to tell if one is within that margin. Signs are counted likewise. A percentage is null where the mean size is within the margin. Agreement between methods doesn't show that they're right.", "quantities": [{"quantity": "the harmonic wavenumber of the highest local vibrational mode of the defect's light atoms and their neighbours, in cm⁻¹", "methods_and_checks": ["Plane-wave PAW DFT in VASP, by finite displacements, in cells of 64 to 224 sites. Each method relaxes the defect itself, on one fixed lattice. A mode counts as local only outside the host's phonon bands, so a defect with none may still vibrate faster than one whose mode lies in a gap between them. Another method's value is for the mode that is highest in r²SCAN, though it may not be that method's own highest. It's r²SCAN's value times their ratio, which may be from a smaller cell or fewer k-points. A small v is a vacancy. For modes of H, r²SCAN passed a check against 43 measured lines, mostly stretches, in Si, Ge, III–V and II–VI compounds and oxides. Taking the anharmonic fundamental where one is given, it was 3.3% off on average and 12% at worst, and its changes between defects in one host were 15% off, with the right sign in all 61 that were over 3%. Ten of those stretches have only a harmonic value, which was 5% too high on average. With the same anharmonic shifts, HSE06 was about 4% off (mostly too high), PBEsol 6% (mostly too low) and RPBE 3%."], "members": [{"member": "Hf₀.₅Zr₀.₅O₂ in hafnia's polar orthorhombic form, with Hf and Zr in alternate (001) planes", "note": "In r²SCAN it lies 358% above the host's phonon bands. The light atom with the largest share is H (94%), which is nearest to O at 0.97 Å and Zr at 2.42 Å.", "r²SCAN": 3587.0, "HSE06": 3661.0, "PBEsol": 3373.0, "RPBE": 3495.0}, {"member": "hafnon, HfSiO₄", "note": "In r²SCAN it lies 193% above the host's phonon bands. The light atom with the largest share is H (94%), which is nearest to O at 0.99 Å and Y at 2.53 Å.", "r²SCAN": 3271.0, "HSE06": 3352.0, "PBEsol": 2938.0, "RPBE": 3108.0}, {"member": "monoclinic HfO₂", "note": "In r²SCAN it lies 329% above the host's phonon bands. The light atom with the largest share is H (94%), which is nearest to O at 0.98 Å and Hf at 2.34 Å.", "r²SCAN": 3521.0, "HSE06": 3583.0, "PBEsol": 3275.0, "RPBE": 3448.0}, {"member": "polar orthorhombic HfO₂", "note": "In r²SCAN it lies 356% above the host's phonon bands. The light atom with the largest share is H (94%), which is nearest to O at 0.97 Å and Hf at 2.41 Å.", "r²SCAN": 3588.0, "HSE06": 3662.0, "PBEsol": 3376.0, "RPBE": 3497.0}], "agreement": {"margin": 10.0, "all methods": {"on_each_member's_sign": {"agree": 4, "disagree": 0}, "on_each_pair's_order": {"agree": 5, "disagree": 0, "too_close_to_tell": 1}}, "HSE06 against r²SCAN": {"on_each_member's_sign": {"agree": 4, "disagree": 0}, "on_each_pair's_order": {"agree": 5, "disagree": 0, "too_close_to_tell": 1}, "mean_difference": 72.8, "mean_absolute_difference_as_percent_of_the_mean_size": 2.1, "mean_absolute_difference_in_changes_between_members_as_percent_of_their_mean_size": 5.6}, "PBEsol against r²SCAN": {"on_each_member's_sign": {"agree": 4, "disagree": 0}, "on_each_pair's_order": {"agree": 5, "disagree": 0, "too_close_to_tell": 1}, "mean_difference": -251.0, "mean_absolute_difference_as_percent_of_the_mean_size": 7.2, "mean_absolute_difference_in_changes_between_members_as_percent_of_their_mean_size": 38.8}, "RPBE against r²SCAN": {"on_each_member's_sign": {"agree": 4, "disagree": 0}, "on_each_pair's_order": {"agree": 5, "disagree": 0, "too_close_to_tell": 1}, "mean_difference": -105.0, "mean_absolute_difference_as_percent_of_the_mean_size": 3.0, "mean_absolute_difference_in_changes_between_members_as_percent_of_their_mean_size": 26.6}}}]}